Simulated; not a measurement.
{"property": "migration barrier, by several methods", "host": "GaSb", "host_structure": "zinc-blende", "defect": "interstitial N", "charge": 0, "unpaired_electrons": 1, "definition": "The highest point of the lowest path that was found on which the guest can travel without end in at least one direction, counted from the defect's lowest form (a form is a relaxed local minimum), at a fixed charge and spin. As for diffusion in equilibrium, the path needn't pass through that form, though a guest that starts there has to get out of it first. The guest may take a host atom's site while that atom stays beside it (within 3.3 Å for the lowest form, unless the path has a lower one, and about 4.7 Å on the way, or 0.3 Å more in the larger cell). It leaves out the energy to form the defect, and any trapping at others. That path is r²SCAN's, for travel in all three dimensions. A rough first look in r²SCAN tried the charges +3, +1, 0 and −1, and set aside +3, for which it had no lowest form that held its carriers. This one was taken as the lowest of the rest over part of the gap. It needn't be the stable one at a given Fermi level.", "in_every_method": "The structures are r²SCAN's, in fixed supercells on the host's r²SCAN lattice, and the other methods' values are at those. A method shares the doubts of those that it builds on. There is no zero-point, thermal or spin–orbit term, and the two functionals have no added dispersion term. The number of unpaired electrons is held.", "check_against_measurements": "The measured barriers were of guests and vacancies, mostly in silicon, all under 2.1 eV, and none of a halogen. RPA+ and CCSD(T) came no nearer than r²SCAN. The search can miss a lower form or path, which no later method would mend, and a measured barrier can include trapping or be along a harder direction.", "methods": [{"method": "r²SCAN", "program": "dft", "how": "Plane-wave PAW DFT, on the host's r²SCAN lattice, with the supercell fixed and all atoms free. Forms were relaxed from many starts and joined by climbing-image elastic bands, in r²SCAN at 420 eV, in 64 sites with 2×2×2 k-points. The search then went on from its low forms and hops in 128 sites with one mean-value k-point. In all it took 90 relaxations and 64 bands in r²SCAN. r²SCAN's barrier is from single points on the deciding structures, at 520 eV with 2×2×2 k-points. Those runs were made earlier, and aren't among the times below.", "known_error": "It missed 20 measured barriers in covalent semiconductors by 0.11 eV on average (at worst 0.75 too low).", "doubts": ["Some of these results are doubtful; see the notes after them."], "barrier_eV": 0.68, "notes_on_the_results": {"doubts": ["The search reached its limit of time before it had tried every likely hop, so a lower path is likelier than usual.", "The final single points moved r²SCAN's barrier by +0.23 eV, so it depends on the k-points, or on which electronic state a run finds."]}}, {"method": "HSE06", "program": "dft", "how": "r²SCAN's value, plus the change from r²SCAN to HSE06 in self-consistent single points, in 64 sites at 520 eV with 2×2×2 k-points.", "known_error": "It missed 20 measured barriers in covalent semiconductors by 0.14 eV on average (at worst 0.76 too low).", "barrier_eV": 0.73}, {"method": "RPA+ on r²SCAN's orbitals", "program": "dft", "how": "r²SCAN's value, plus the change from r²SCAN to exact exchange with random-phase correlation and a local short-range correction, evaluated once on r²SCAN's orbitals. That is for the whole cell of 64 sites at 500 eV, without the cores' correlation, at the one k-point (½, ½, 0).", "known_error": "It missed 19 measured barriers in covalent semiconductors by 0.11 eV on average (at worst 0.78 too low). Another k-point moved its change by up to 0.24 eV in a test with a small gap, and by 0.03 or less in four others.", "doubts": ["Some of these results are doubtful; see the notes after them."], "barrier_eV": 0.68, "each_run_with_its_scf": ["54.9 minutes on 32 vCPUs, with 38 GiB", "60.3 minutes on 32 vCPUs, with 38 GiB"], "notes_on_the_results": {"doubts": ["r²SCAN's gap at that k-point is only 0.47 eV in one structure, and the RPA is unsure at small gaps.", "The program warned of lost_moment, as given below."]}}, {"method": "RPA+ on HSE06's orbitals", "program": "dft", "how": "HSE06's value, plus the change from HSE06 to exact exchange with random-phase correlation and a local short-range correction, evaluated once on HSE06's orbitals. That is for the whole cell of 64 sites at 500 eV, without the cores' correlation, at the one k-point (½, ½, 0).", "known_error": "It missed 20 measured barriers in covalent semiconductors by 0.11 eV on average (at worst 0.77 too low). Other k-points moved its change by up to 0.05 eV in five hops in Si and Ge.", "doubts": ["Some of these results are doubtful; see the notes after them."], "barrier_eV": 0.7, "each_run_with_its_scf": ["71.3 minutes on 60 vCPUs, with 55 GiB", "81.8 minutes on 60 vCPUs, with 55 GiB"], "notes_on_the_results": {"doubts": ["The program warned of lost_moment, as given below."]}}, {"method": "CCSD(T) embedded in RPA+", "program": "dft", "how": "The value in RPA+ on HSE06's orbitals, plus the change when coupled cluster with singles, doubles and perturbative triples replaces it for 43 electrons on and around 1 N, 2 Ga and 1 Sb, in the same cell and at the same k-point. It keeps about 8 to 11 virtual natural orbitals for each occupied one, with an MP2 correction for more. The rest of the crystal stays in RPA+.", "known_error": "It missed 20 measured barriers in covalent semiconductors by 0.11 eV on average (at worst 0.73 too low). A larger region or more virtual orbitals moved it by up to 0.03 eV in five simple closed-shell hops.", "doubts": ["Some of these results are doubtful; see the notes after them."], "barrier_eV": 0.68, "each_run_with_its_scf_and_rpa": ["76.0 minutes on 60 vCPUs, with 70 GiB", "159.1 minutes on 60 vCPUs, with 70 GiB"], "notes_on_the_results": {"doubts": ["The region's orbitals weren't clearly set apart from the rest in both structures, so the two regions may not be alike.", "The program warned of embedding_orbital_count_uncertain and lost_moment, as given below."]}}], "warnings_in_those_runs": {"lost_moment": "An atom or the cell lost its initial magnetic moment.", "correlation_precision": "With these settings, the correlated method runs partly below double precision.", "embedding_orbital_count_uncertain": "The ccsd_t region doesn't have a well-defined number of occupied orbitals, so its energy can jump between runs."}, "structures": {"about": "r²SCAN's places in the smaller cell, in Å, of the atoms near the change, at the minimum and then at the saddle, where like atoms are paired by nearness. The saddle needn't lie beside the minimum, so the arrows needn't show a single hop, and an atom's periodic image may be nearer to the guest than the place that is shown. A star marks CCSD(T)'s region.", "unit_cell_ang": [[6.132, 0.0, 0.0], [0.0, 6.132, 0.0], [0.0, 0.0, 6.132]], "supercell_ang": [[0.0, 0.0, 12.265], [12.265, 0.0, 0.0], [0.0, 12.265, 0.0]], "atoms": ["N* 0.00 0.00 0.00 → 0.29 -1.28 -0.57", "Ga* 1.29 -1.26 -0.58 → 2.12 -1.46 -0.39", "Sb* -0.18 0.21 1.98 → -0.19 -0.06 1.12", "Ga* -1.24 1.27 -0.68 → -1.60 1.60 -0.35", "Sb -0.04 -3.08 -1.94 → -0.19 -2.97 -1.79", "Sb 3.11 0.07 -1.94 → 3.33 0.14 -1.99", "Sb 2.89 -2.85 1.10 → 3.22 -3.11 1.26", "Ga 1.72 1.72 2.96 → 1.50 1.46 2.64", "Ga -1.68 -1.68 2.97 → -1.58 -1.56 2.77"]}, "run_times": ["r²SCAN single point, in the DFT code, 2 runs (65 atoms): 69 to 71 s each on 16 vCPUs (AMD EPYC).", "HSE06 single point, in the DFT code, 2 runs (65 atoms): 619 to 654 s each on 16 vCPUs (AMD EPYC).", "RPA+ single point on r²SCAN's orbitals, in the DFT code, 2 runs (65 atoms): 3,294 to 3,622 s each on 32 vCPUs (AMD EPYC).", "RPA+ single point on HSE06's orbitals, in the DFT code, 2 runs (65 atoms): 4,281 to 4,908 s each on 60 vCPUs (Intel Xeon).", "CCSD(T) within RPA+ single point on HSE06's orbitals, in the DFT code, 3 runs (65 atoms): 4,560 to 9,546 s each on 60 vCPUs (AMD EPYC, Intel Xeon)."]}